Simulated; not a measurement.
{"series": "Tensile strength of grain boundaries of W (bcc) with B", "what_changes": "the boundary, and with it the coverage", "about": "These values are gathered from the members' own records, and the series may have further members that aren't given here. A pair of members is compared in the methods that have both. The methods disagree on it if two put it in opposite orders, each by more than any stated margin, and it's otherwise too close to tell if one is within that margin. Signs are counted likewise. A percentage is null where the mean size is within the margin. Agreement between methods doesn't show that they're right.", "quantities": [{"quantity": "the ideal tensile strength, in GPa", "methods_and_checks": ["Plane-wave PAW DFT in VASP 6.6.1 (our patched build, which its runs name), at 0 K, without vibrations or spin–orbit coupling. A periodic bicrystal is stretched along its boundaries' normal, with its width held at the bulk's and no shear strain, and its atoms are relaxed at each step. The strength is the highest normal stress on that path. r²SCAN, PBEsol and RPBE each have a path of their own, on their own lattice and with their own random shaking. The cell is too small for a crack or a dislocation to start locally, so this is an ideal strength, far above a real one. In our tests, other shaking and a finer k-mesh changed 15 strengths of six boundaries by a median 2%, but one by over 10% (Cu with Bi), and moved Cu's stresses before the peak by up to 9% of its strength, and Al's by about 5%. Merely rerunning an Ir boundary that rearranges changed its strength by up to 12%. Doubling the cell's narrow side lowered the strength of Mo's Σ5 (310) by 11%, and made the Σ3 (111) of Mo and W give way sooner too, but didn't change that of NiAl's Σ5 (310). A second code, our DFT code, with the unstretched cell's height and shear relaxed, gave seven r²SCAN strengths from 5% lower to 0.5% higher. This sort passed its lab check, of the sign of a guest's effect in metals, but with no margin. By the median of two or three boundaries, r²SCAN had the right sign for 36 of 37 pairs of guest and metal that mechanical tests find embrittled, and for 4 of 6 that they find strengthened. Three of those six changes are within 2% of zero, and it wrongly has Th weaken Ir by about 30%. Two more pairs had too few values. Most of the measurements are loose, and the strengths' sizes are unchecked."], "members": [{"member": "Σ3 (111)[1-10] symmetric tilt boundary, at 5.7 atoms per nm²", "r²SCAN": 44.8, "PBEsol": 44.2, "RPBE": 41.3}, {"member": "Σ7 (321)[-111] symmetric tilt boundary, at 2.7 atoms per nm²", "r²SCAN": 38.3, "PBEsol": 39.1, "RPBE": 33.8}, {"member": "Σ9 (114)[1-10] symmetric tilt boundary, at 4.7 atoms per nm²", "r²SCAN": 45.7, "PBEsol": 47.3, "RPBE": 42.6}], "agreement": {"margin": 2.4, "all methods": {"on_each_member's_sign": {"agree": 3, "disagree": 0}, "on_each_pair's_order": {"agree": 2, "disagree": 0, "too_close_to_tell": 1}}, "PBEsol against r²SCAN": {"on_each_member's_sign": {"agree": 3, "disagree": 0}, "on_each_pair's_order": {"agree": 2, "disagree": 0, "too_close_to_tell": 1}, "mean_difference": 0.6, "mean_absolute_difference_as_percent_of_the_mean_size": 2.3, "mean_absolute_difference_in_changes_between_members_as_percent_of_their_mean_size": 29.7}, "RPBE against r²SCAN": {"on_each_member's_sign": {"agree": 3, "disagree": 0}, "on_each_pair's_order": {"agree": 2, "disagree": 0, "too_close_to_tell": 1}, "mean_difference": -3.7, "mean_absolute_difference_as_percent_of_the_mean_size": 8.6, "mean_absolute_difference_in_changes_between_members_as_percent_of_their_mean_size": 18.9}}}, {"quantity": "its change from that of the clean boundary, in per cent", "methods_and_checks": ["Plane-wave PAW DFT in VASP 6.6.1 (our patched build, which its runs name), at 0 K, without vibrations or spin–orbit coupling. A periodic bicrystal is stretched along its boundaries' normal, with its width held at the bulk's and no shear strain, and its atoms are relaxed at each step. The strength is the highest normal stress on that path. r²SCAN, PBEsol and RPBE each have a path of their own, on their own lattice and with their own random shaking. The cell is too small for a crack or a dislocation to start locally, so this is an ideal strength, far above a real one. In our tests, other shaking and a finer k-mesh changed 15 strengths of six boundaries by a median 2%, but one by over 10% (Cu with Bi), and moved Cu's stresses before the peak by up to 9% of its strength, and Al's by about 5%. Merely rerunning an Ir boundary that rearranges changed its strength by up to 12%. Doubling the cell's narrow side lowered the strength of Mo's Σ5 (310) by 11%, and made the Σ3 (111) of Mo and W give way sooner too, but didn't change that of NiAl's Σ5 (310). A second code, our DFT code, with the unstretched cell's height and shear relaxed, gave seven r²SCAN strengths from 5% lower to 0.5% higher. This sort passed its lab check, of the sign of a guest's effect in metals, but with no margin. By the median of two or three boundaries, r²SCAN had the right sign for 36 of 37 pairs of guest and metal that mechanical tests find embrittled, and for 4 of 6 that they find strengthened. Three of those six changes are within 2% of zero, and it wrongly has Th weaken Ir by about 30%. Two more pairs had too few values. Most of the measurements are loose, and the strengths' sizes are unchecked."], "members": [{"member": "Σ3 (111)[1-10] symmetric tilt boundary, at 5.7 atoms per nm²", "r²SCAN": -3.8, "PBEsol": -6.2, "RPBE": -1.6}, {"member": "Σ7 (321)[-111] symmetric tilt boundary, at 2.7 atoms per nm²", "r²SCAN": 16.1, "PBEsol": 18.3, "RPBE": 17.0}, {"member": "Σ9 (114)[1-10] symmetric tilt boundary, at 4.7 atoms per nm²", "r²SCAN": 33.7, "PBEsol": 31.8, "RPBE": 36.6}], "agreement": {"margin": 10.0, "all methods": {"on_each_member's_sign": {"agree": 2, "disagree": 0, "too_close_to_tell": 1}, "on_each_pair's_order": {"agree": 3, "disagree": 0}}, "PBEsol against r²SCAN": {"on_each_member's_sign": {"agree": 2, "disagree": 0, "too_close_to_tell": 1}, "on_each_pair's_order": {"agree": 3, "disagree": 0}, "mean_difference": -0.7, "mean_absolute_difference_as_percent_of_the_mean_size": 12.1, "mean_absolute_difference_in_changes_between_members_as_percent_of_their_mean_size": 12.3}, "RPBE against r²SCAN": {"on_each_member's_sign": {"agree": 2, "disagree": 0, "too_close_to_tell": 1}, "on_each_pair's_order": {"agree": 3, "disagree": 0}, "mean_difference": 2.0, "mean_absolute_difference_as_percent_of_the_mean_size": 11.2, "mean_absolute_difference_in_changes_between_members_as_percent_of_their_mean_size": 5.3}}}]}